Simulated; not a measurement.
{"series": "Au clusters on bare WC(0001), ending in W", "what_changes": "the number of atoms", "about": "These values are gathered from the members' own records, and the series may have further members that aren't given here. A pair of members is compared in the methods that have both. The methods disagree on it if two put it in opposite orders, each by more than any stated margin, and it's otherwise too close to tell if one is within that margin. Signs are counted likewise. A percentage is null where the mean size is within the margin. Agreement between methods doesn't show that they're right.", "quantities": [{"quantity": "heaped less flat, for the whole cluster (positive if flat is lower), in eV", "methods_and_checks": ["Slab DFT in our DFT code, on the lowest flat and heaped clusters that a search with learned potentials and DFT found. Each semilocal method relaxed those, and any hybrid's or VASP's values are single points. A positive binding is a gain. One that breaks or much stretches a bond of the slab counts as reacted, and is used only where no other was found, or where most clusters react. A cluster is heaped if an atom sits on top of others, or stands over 1.2 Å above one and clearly further from the slab, so an upright one counts. Any other is called flat, and can be tilted, puckered or even three-dimensional. Either may be a saddle. This method missed our own marks against measurements. In r²SCAN+rVV10, dimers' binding on metals had a median error of 47% (0.09 eV; always guessing the measured median gives 34%), too strong in 6 of 14, with the right sign in 10 of 11 changes over 0.1 eV. Lone atoms' binding, nearly all on metals, had a median error of 26% (0.53 eV; always guessing the measured median gives 15%), too strong in 21 of 26, with the right sign in 48 of 62 changes over 0.1 eV. Whether the flat cluster of six is the lower gave the observed wetting in 50 of 59 pairs, and wrongly said 'wets' in 9 and 'does not wet' in 0, while guessing that metals alone are wetted gets 50. No nitride, silica or passivated face was among these. The search can miss a form's lowest cluster, and the slab, its mesh or a sheet's cell can be too small. A search of twice the effort from another seed, on 25 random pairs whose surface mostly stays intact, ended over 0.1 eV lower for 8 of 129 structures and as much higher for 1 (by at most 1.2 eV, or 11% of that one's binding against free atoms). It found 6 forms that the first hadn't, and missed 3. With a denser mesh (and a metal one layer thicker) or a wider sheet, the binding per atom of 12 clusters of four against free atoms moved by at most 0.09 eV (2%). Heaped less flat moved by at most 0.11 eV (10% of its mean size), but for one case whose new search missed the lowest heap, by 2.0 eV."], "members": [{"member": "2 atoms", "r²SCAN+rVV10": 1.91, "RPBE": 1.16, "PBEsol": 1.8}, {"member": "3 atoms", "r²SCAN+rVV10": 0.93, "RPBE": 0.47, "PBEsol": 0.98}, {"member": "4 atoms", "note": "Its own record lists doubts.", "r²SCAN+rVV10": 0.64, "RPBE": 0.27, "PBEsol": 0.71}, {"member": "5 atoms", "note": "Its own record lists doubts.", "r²SCAN+rVV10": 0.67, "RPBE": 0.3, "PBEsol": 0.75}, {"member": "6 atoms", "note": "Its own record lists doubts.", "r²SCAN+rVV10": 0.68, "RPBE": 0.35, "PBEsol": 0.76}], "agreement": {"margin": 0.05, "all methods": {"on_each_member's_sign": {"agree": 5, "disagree": 0}, "on_each_pair's_order": {"agree": 7, "disagree": 0, "too_close_to_tell": 3}}, "RPBE against r²SCAN+rVV10": {"on_each_member's_sign": {"agree": 5, "disagree": 0}, "on_each_pair's_order": {"agree": 7, "disagree": 0, "too_close_to_tell": 3}, "mean_difference": -0.456, "mean_absolute_difference_as_percent_of_the_mean_size": 47.2, "mean_absolute_difference_in_changes_between_members_as_percent_of_their_mean_size": 33.2}, "PBEsol against r²SCAN+rVV10": {"on_each_member's_sign": {"agree": 5, "disagree": 0}, "on_each_pair's_order": {"agree": 7, "disagree": 0, "too_close_to_tell": 3}, "mean_difference": 0.034, "mean_absolute_difference_as_percent_of_the_mean_size": 8.1, "mean_absolute_difference_in_changes_between_members_as_percent_of_their_mean_size": 14.6}}}, {"quantity": "binding of the last atom, against a lone adatom, in eV", "methods_and_checks": ["Slab DFT in our DFT code, on the lowest flat and heaped clusters that a search with learned potentials and DFT found. Each semilocal method relaxed those, and any hybrid's or VASP's values are single points. A positive binding is a gain. One that breaks or much stretches a bond of the slab counts as reacted, and is used only where no other was found, or where most clusters react. A cluster is heaped if an atom sits on top of others, or stands over 1.2 Å above one and clearly further from the slab, so an upright one counts. Any other is called flat, and can be tilted, puckered or even three-dimensional. Either may be a saddle. This method missed our own marks against measurements. In r²SCAN+rVV10, dimers' binding on metals had a median error of 47% (0.09 eV; always guessing the measured median gives 34%), too strong in 6 of 14, with the right sign in 10 of 11 changes over 0.1 eV. Lone atoms' binding, nearly all on metals, had a median error of 26% (0.53 eV; always guessing the measured median gives 15%), too strong in 21 of 26, with the right sign in 48 of 62 changes over 0.1 eV. Whether the flat cluster of six is the lower gave the observed wetting in 50 of 59 pairs, and wrongly said 'wets' in 9 and 'does not wet' in 0, while guessing that metals alone are wetted gets 50. No nitride, silica or passivated face was among these. The search can miss a form's lowest cluster, and the slab, its mesh or a sheet's cell can be too small. A search of twice the effort from another seed, on 25 random pairs whose surface mostly stays intact, ended over 0.1 eV lower for 8 of 129 structures and as much higher for 1 (by at most 1.2 eV, or 11% of that one's binding against free atoms). It found 6 forms that the first hadn't, and missed 3. With a denser mesh (and a metal one layer thicker) or a wider sheet, the binding per atom of 12 clusters of four against free atoms moved by at most 0.09 eV (2%). Heaped less flat moved by at most 0.11 eV (10% of its mean size), but for one case whose new search missed the lowest heap, by 2.0 eV."], "members": [{"member": "2 atoms", "r²SCAN+rVV10": -0.08, "RPBE": -0.12, "PBEsol": 0.02}, {"member": "3 atoms", "r²SCAN+rVV10": 0.02, "RPBE": -0.05, "PBEsol": 0.16}, {"member": "4 atoms", "note": "Its own record lists doubts.", "r²SCAN+rVV10": 0.12, "RPBE": -0.04, "PBEsol": 0.2}, {"member": "5 atoms", "note": "Its own record lists doubts.", "r²SCAN+rVV10": 0.06, "RPBE": -0.09, "PBEsol": 0.19}, {"member": "6 atoms", "note": "Its own record lists doubts.", "r²SCAN+rVV10": 0.12, "RPBE": -0.02, "PBEsol": 0.21}], "agreement": {"margin": 0.05, "all methods": {"on_each_member's_sign": {"agree": 0, "disagree": 1, "too_close_to_tell": 4}, "on_each_pair's_order": {"agree": 3, "disagree": 0, "too_close_to_tell": 7}}, "RPBE against r²SCAN+rVV10": {"on_each_member's_sign": {"agree": 1, "disagree": 1, "too_close_to_tell": 3}, "on_each_pair's_order": {"agree": 4, "disagree": 0, "too_close_to_tell": 6}, "mean_difference": -0.112, "mean_absolute_difference_as_percent_of_the_mean_size": 140.0, "mean_absolute_difference_in_changes_between_members_as_percent_of_their_mean_size": 64.0}, "PBEsol against r²SCAN+rVV10": {"on_each_member's_sign": {"agree": 3, "disagree": 0, "too_close_to_tell": 2}, "on_each_pair's_order": {"agree": 4, "disagree": 0, "too_close_to_tell": 6}, "mean_difference": 0.108, "mean_absolute_difference_as_percent_of_the_mean_size": 135.0, "mean_absolute_difference_in_changes_between_members_as_percent_of_their_mean_size": 32.0}}}, {"quantity": "energy per atom over the bulk metal, in eV", "methods_and_checks": ["Slab DFT in our DFT code, on the lowest flat and heaped clusters that a search with learned potentials and DFT found. Each semilocal method relaxed those, and any hybrid's or VASP's values are single points. A positive binding is a gain. One that breaks or much stretches a bond of the slab counts as reacted, and is used only where no other was found, or where most clusters react. A cluster is heaped if an atom sits on top of others, or stands over 1.2 Å above one and clearly further from the slab, so an upright one counts. Any other is called flat, and can be tilted, puckered or even three-dimensional. Either may be a saddle. This method missed our own marks against measurements. In r²SCAN+rVV10, dimers' binding on metals had a median error of 47% (0.09 eV; always guessing the measured median gives 34%), too strong in 6 of 14, with the right sign in 10 of 11 changes over 0.1 eV. Lone atoms' binding, nearly all on metals, had a median error of 26% (0.53 eV; always guessing the measured median gives 15%), too strong in 21 of 26, with the right sign in 48 of 62 changes over 0.1 eV. Whether the flat cluster of six is the lower gave the observed wetting in 50 of 59 pairs, and wrongly said 'wets' in 9 and 'does not wet' in 0, while guessing that metals alone are wetted gets 50. No nitride, silica or passivated face was among these. The search can miss a form's lowest cluster, and the slab, its mesh or a sheet's cell can be too small. A search of twice the effort from another seed, on 25 random pairs whose surface mostly stays intact, ended over 0.1 eV lower for 8 of 129 structures and as much higher for 1 (by at most 1.2 eV, or 11% of that one's binding against free atoms). It found 6 forms that the first hadn't, and missed 3. With a denser mesh (and a metal one layer thicker) or a wider sheet, the binding per atom of 12 clusters of four against free atoms moved by at most 0.09 eV (2%). Heaped less flat moved by at most 0.11 eV (10% of its mean size), but for one case whose new search missed the lowest heap, by 2.0 eV."], "members": [{"member": "2 atoms", "r²SCAN+rVV10": -0.3, "RPBE": -0.52, "PBEsol": -0.32}, {"member": "3 atoms", "r²SCAN+rVV10": -0.32, "RPBE": -0.52, "PBEsol": -0.37}, {"member": "4 atoms", "note": "Its own record lists doubts.", "r²SCAN+rVV10": -0.35, "RPBE": -0.52, "PBEsol": -0.41}, {"member": "5 atoms", "note": "Its own record lists doubts.", "r²SCAN+rVV10": -0.36, "RPBE": -0.52, "PBEsol": -0.43}, {"member": "6 atoms", "note": "Its own record lists doubts.", "r²SCAN+rVV10": -0.38, "RPBE": -0.52, "PBEsol": -0.44}], "agreement": {"margin": 0.04, "all methods": {"on_each_member's_sign": {"agree": 5, "disagree": 0}, "on_each_pair's_order": {"agree": 0, "disagree": 0, "too_close_to_tell": 10}}, "RPBE against r²SCAN+rVV10": {"on_each_member's_sign": {"agree": 5, "disagree": 0}, "on_each_pair's_order": {"agree": 0, "disagree": 0, "too_close_to_tell": 10}, "mean_difference": -0.178, "mean_absolute_difference_as_percent_of_the_mean_size": 52.0, "mean_absolute_difference_in_changes_between_members_as_percent_of_their_mean_size": null}, "PBEsol against r²SCAN+rVV10": {"on_each_member's_sign": {"agree": 5, "disagree": 0}, "on_each_pair's_order": {"agree": 4, "disagree": 0, "too_close_to_tell": 6}, "mean_difference": -0.052, "mean_absolute_difference_as_percent_of_the_mean_size": 15.2, "mean_absolute_difference_in_changes_between_members_as_percent_of_their_mean_size": null}}}]}